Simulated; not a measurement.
{"material": "P-3m1 HfS₂(0001) on Pmc2₁ AlInN₂(010) [wurtzite (10-10)]", "family": "junctions of semiconductors and insulators", "design": {"substrate": "AlInN2", "film": "HfS2", "fit": 1}, "method": "One abrupt interface between two stoichiometric slabs in vacuum, at 0 K, with the film strained to the substrate. Indices are on the axes of each space group's standard setting. Each crystal was relaxed beforehand in r²SCAN+rVV10 in VASP. The learned potential PET-MAD ranked its faces and endings, and with D3 chose the arrangement, and but for magnetic metals and some other magnets set the film's thinning and inner displacements and each slab's far face, which DFT holds as they are. r²SCAN+rVV10 in our DFT code (PAW, 480 eV, dipole correction) relaxed up to 6 Å on each side of the interface, and the same atoms of each slab alone, for up to three pairs of endings. The values are those of the pair with the highest work of separation less the cost of its two cuts, which is the potential's less what the bare slabs gain in DFT. Band edges are those of the unstrained bulk crystals in HSE06, plus any spin–orbit shift from r²SCAN in VASP, lined up by the atoms' potentials in each slab's middle, and followed to the interface along any field there.", "check_against_measurements": {"summary": "The valence offsets were compared with published measurements on 103 pairs, whatever face was measured, and the conduction offsets on 40, many of them derived from measured gaps. They were 0.91 and 0.93 eV off (root mean square). Half of the valence offsets were within 0.38 eV, but 19 missed by over 1 eV, and the worst by 3.9 eV. Sorted afterwards, those with a face that is said to be made neutral by a partly filled plane, or with a warning of a field, did no better than predicting no change, and those with a gap of over 6 eV were about 1.2 eV off. The work and the dipole are unchecked. About a fifth of the library was added after this comparison: most of its magnets, ordered alloys and semimetals, every crystal of over 24 atoms, and those with Pr, Nd or a noble gas.", "properties": {"valence offset": {"bar": "missed, with a mean error in a change of 0.92 eV, against a bar of 0.35 and 1.76 for predicting no change", "least_change_taken_as_resolved": "0.95 eV"}, "conduction offset": {"bar": "missed, with a mean error in a change of 0.70 eV, against a bar of 0.35 and 1.42 for predicting no change", "least_change_taken_as_resolved": "0.95 eV"}}}, "warnings": ["Under this face, AlInN₂'s ordered cell has planes with unlike shares of In and Al, where a random alloy's are alike. So its bare levels and the values belong to this ordering and ending, and needn't be the alloy's.", "AlInN₂ is a small ordered cell, which stands for a crystal whose mixed atoms are usually disordered. Its gap and band edges may differ from a random one's by a few tenths of an eV.", "Nothing tests how far the two crystals would react in time, or whether this interface could be grown. Other faces, endings or oxygen contents can give very different values."], "substrate": {"formula": "AlInN2", "space_group": "Pmc2_1", "lattice_lengths_A": [3.288, 5.762, 5.368], "face": "(010)", "cells_in_the_ending": 1, "outer_planes_before_relaxing": "InN, AlN at 1.0 Å, AlN at 2.7 Å", "on_the_relaxed_bare_face": "each element's outermost atom lies at a depth of 0.0 Å for N, 0.1 Å for In and 0.8 Å for Al", "hse06_gap_eV": 2.51, "r2scan_rvv10_gap_without_spin_orbit_coupling_eV": 1.75, "spin_orbit_coupling_included": true, "bare_ionisation_energy_eV": 6.04, "bare_electron_affinity_eV": 3.52}, "film": {"formula": "HfS2", "space_group": "P-3m1", "lattice_lengths_A": [3.63, 3.63, 5.885], "face": "(0001)", "cells_in_the_ending": 1, "outer_planes_before_relaxing": "S, Hf at 1.4 Å, S at 2.9 Å", "on_the_relaxed_bare_face": "each element's outermost atom lies at a depth of 0.0 Å for S and 1.4 Å for Hf", "note": "The lattice lengths are the unstrained crystal's, and the bare levels the strained film's.", "hse06_gap_eV": 1.85, "r2scan_rvv10_gap_without_spin_orbit_coupling_eV": 1.33, "spin_orbit_coupling_included": true, "bare_ionisation_energy_eV": 6.89, "bare_electron_affinity_eV": 5.04}, "fit": "3 cells of HfS₂(0001) on 2 of AlInN₂(010), with [01-10] along [10-1], in 35.3 Å² and 100 atoms; the film is strained by +4.6% and −1.4% in the plane and −0.8% along its normal", "values": {"valence_offset_eV": -0.66, "conduction_offset_eV": -1.33, "work_of_separation_J_per_m2": 0.53, "shortest_distance_across_A": 2.76, "interface_dipole_eV": 0.19, "alignment": "staggered (type II), with the lower conduction edge in HfS₂ and the higher valence edge in AlInN₂"}, "standard_errors": {}, "definitions": {"valence_offset_eV": "The film's valence edge less the substrate's.", "conduction_offset_eV": "The film's conduction edge less the substrate's.", "work_of_separation_J_per_m2": "The energy to part the interface into two relaxed slabs, with the film still strained.", "shortest_distance_across_A": "The shortest distance between an atom of the substrate and one of the film.", "interface_dipole_eV": "How far joining raises the film's levels against the substrate's, from where a common vacuum level puts them."}, "search": ["the learned potential PET-MAD, with D3's dispersion, relaxed 32 placings, and has a work of separation of 0.58 J/m² for this one", "AlInN₂ ends, before relaxing and in one cell of its face, in InN, AlN at 1.0 Å, AlN at 2.7 Å", "HfS₂ ends, before relaxing and in one cell of its face, in S, Hf at 1.4 Å, S at 2.9 Å", "AlInN₂'s indices are on its ordered cell's axes, and its (010) is the (10-10) face of its parent wurtzite"], "other_endings": [], "bonding": "shortest distance across 2.76 Å (S–N, the film's atom first); contacts within 1.17 times their covalent radii and 0.7 Å of both atoms' shortest: S–In 5.7 per nm² at 2.82–2.84 Å", "structure": {"cell_A": [[3.288, 5.368, 0.0], [-3.288, 5.368, 0.0], [0.0, 0.0, 57.6]], "symbols": "In N Al N N Al N In In N Al N N Al N In In N Al N N Al N In In N Al N N Al N In In N Al N N Al N In In N Al N N Al N In In N Al N N Al N In In N Al N N Al N In S Hf S S Hf S S Hf S S Hf S S Hf S S Hf S S Hf S S Hf S S Hf S S Hf S S Hf S S Hf S", "substrate_atoms": 64, "positions_from_the_learned_potential_A": [[-0.0, 5.17, 7.06], [-0.0, 3.13, 6.9], [-1.64, 8.03, 7.68], [-1.65, 6.15, 7.92], [1.64, 3.48, 9.45], [1.64, 5.35, 9.66], [-0.0, 0.51, 10.48], [-0.0, 2.69, 10.54], [-0.0, 5.36, 12.58], [0.0, 3.18, 12.65], [-1.64, 8.04, 13.52], [-1.64, 6.16, 13.67], [1.64, 3.48, 15.21], [1.64, 5.36, 15.37], [0.0, 0.5, 16.23], [-0.0, 2.68, 16.31], [-0.0, 5.36, 18.34], [0.0, 3.18, 18.42], [-1.64, 8.04, 19.28], [-1.64, 6.16, 19.43], [1.64, 3.48, 20.98], [1.64, 5.36, 21.13], [0.0, 0.5, 21.99], [-0.0, 2.68, 22.07], [0.0, 5.37, 24.09], [-0.0, 3.19, 24.17], [-1.64, 8.04, 25.02], [-1.63, 6.16, 25.15], [1.61, 3.48, 26.74], [1.64, 5.38, 26.91], [0.02, 0.44, 27.64], [-0.0, 2.49, 27.67], [-0.0, 10.54, 7.06], [-0.0, 8.5, 6.9], [1.64, 8.03, 7.68], [1.64, 6.15, 7.92], [-1.65, 3.48, 9.45], [-1.64, 5.35, 9.66], [-0.0, 5.88, 10.48], [-0.0, 8.06, 10.54], [0.0, 10.73, 12.58], [-0.0, 8.55, 12.65], [1.64, 8.04, 13.52], [1.64, 6.16, 13.67], [-1.64, 3.48, 15.21], [-1.64, 5.36, 15.37], [0.0, 5.87, 16.23], [-0.0, 8.05, 16.31], [0.0, 10.73, 18.34], [-0.0, 8.55, 18.42], [1.64, 8.04, 19.28], [1.64, 6.16, 19.43], [-1.64, 3.48, 20.98], [-1.64, 5.36, 21.13], [0.0, 5.87, 21.99], [-0.0, 8.05, 22.07], [0.0, 0.01, 24.1], [0.0, 8.57, 24.17], [1.64, 8.04, 25.02], [1.64, 6.16, 25.15], [-1.62, 3.48, 26.75], [-1.61, 5.38, 26.91], [0.01, 5.95, 27.66], [-0.0, 8.04, 27.74], [-2.85, 5.5, 50.7], [-1.73, 7.28, 49.29], [-0.6, 5.5, 47.88], [-2.77, 5.49, 44.87], [-1.65, 7.28, 43.46], [-0.53, 5.49, 42.05], [-2.77, 5.49, 39.03], [-1.65, 7.28, 37.62], [-0.53, 5.49, 36.22], [-2.75, 5.5, 33.23], [-1.54, 7.25, 31.89], [-0.47, 5.49, 30.44], [0.44, 7.29, 50.7], [-1.73, 3.7, 49.29], [-0.6, 1.92, 47.88], [0.52, 7.28, 44.87], [-1.65, 3.7, 43.46], [-0.53, 1.91, 42.05], [0.52, 7.28, 39.03], [-1.65, 3.7, 37.62], [-0.53, 1.91, 36.22], [0.62, 7.28, 33.25], [-1.53, 3.74, 31.9], [-0.45, 1.97, 30.43], [0.44, 3.71, 50.7], [1.56, 5.49, 49.29], [-0.6, 9.07, 47.88], [0.52, 3.7, 44.87], [1.64, 5.49, 43.46], [-0.53, 9.07, 42.05], [0.52, 3.7, 39.03], [1.64, 5.49, 37.62], [-0.53, 9.07, 36.22], [0.63, 3.71, 33.25], [1.68, 5.5, 31.81], [-0.43, 9.04, 30.37]], "relaxed_positions_A": [[-0.0, 5.17, 7.06], [-0.0, 3.13, 6.9], [-1.64, 8.03, 7.68], [-1.65, 6.15, 7.92], [1.64, 3.48, 9.45], [1.64, 5.35, 9.66], [-0.0, 0.51, 10.48], [-0.0, 2.69, 10.54], [0.0, 5.36, 12.58], [0.0, 3.18, 12.65], [-1.64, 8.04, 13.52], [-1.64, 6.16, 13.67], [1.64, 3.48, 15.21], [1.64, 5.36, 15.37], [0.0, 0.5, 16.23], [0.0, 2.68, 16.31], [0.0, 5.36, 18.34], [0.0, 3.18, 18.42], [-1.64, 8.04, 19.28], [-1.64, 6.16, 19.43], [1.64, 3.48, 20.98], [1.64, 5.36, 21.13], [0.0, 0.5, 21.99], [0.0, 2.68, 22.07], [0.0, 5.36, 24.1], [-0.0, 3.18, 24.18], [-1.64, 8.03, 25.02], [-1.63, 6.16, 25.18], [1.61, 3.48, 26.75], [1.64, 5.36, 26.93], [0.01, 0.41, 27.67], [-0.0, 2.48, 27.66], [-0.0, 10.54, 7.06], [-0.0, 8.5, 6.9], [1.64, 8.03, 7.68], [1.64, 6.15, 7.92], [-1.65, 3.48, 9.45], [-1.64, 5.35, 9.66], [-0.0, 5.88, 10.48], [-0.0, 8.06, 10.54], [0.0, 10.73, 12.58], [0.0, 8.55, 12.65], [1.64, 8.04, 13.52], [1.64, 6.16, 13.67], [-1.64, 3.48, 15.21], [-1.64, 5.36, 15.37], [0.0, 5.87, 16.23], [0.0, 8.05, 16.31], [0.0, 10.73, 18.34], [0.0, 8.55, 18.42], [1.64, 8.04, 19.28], [1.64, 6.16, 19.43], [-1.64, 3.48, 20.98], [-1.64, 5.36, 21.13], [0.0, 5.87, 21.99], [0.0, 8.05, 22.07], [0.0, 0.01, 24.11], [-0.0, 8.57, 24.18], [1.64, 8.03, 25.02], [1.63, 6.16, 25.19], [-1.62, 3.47, 26.76], [-1.63, 5.36, 26.93], [0.0, 5.94, 27.7], [-0.01, 8.04, 27.75], [-2.86, 5.51, 50.72], [-1.74, 7.29, 49.31], [-0.62, 5.5, 47.9], [-2.78, 5.5, 44.89], [-1.67, 7.29, 43.48], [-0.55, 5.5, 42.07], [-2.78, 5.5, 39.05], [-1.67, 7.29, 37.64], [-0.55, 5.5, 36.23], [-2.75, 5.5, 33.21], [-1.52, 7.25, 31.85], [-0.45, 5.51, 30.39], [0.42, 7.3, 50.72], [-1.74, 3.71, 49.31], [-0.62, 1.93, 47.9], [0.5, 7.29, 44.89], [-1.67, 3.71, 43.48], [-0.55, 1.92, 42.07], [0.5, 7.29, 39.05], [-1.67, 3.71, 37.64], [-0.55, 1.92, 36.23], [0.62, 7.31, 33.23], [-1.51, 3.76, 31.85], [-0.44, 1.96, 30.41], [0.42, 3.72, 50.72], [1.54, 5.5, 49.31], [-0.62, 9.08, 47.9], [0.5, 3.71, 44.89], [1.62, 5.5, 43.48], [-0.55, 9.08, 42.07], [0.5, 3.71, 39.05], [1.62, 5.5, 37.64], [-0.55, 9.08, 36.23], [0.64, 3.71, 33.23], [1.68, 5.51, 31.8], [-0.44, 9.05, 30.35]], "largest_force_eV_per_A": 0.022}, "run_times": ["structure search with the learned potential PET-MAD and D3 (100 atoms): 147 s on 16 vCPUs (AMD EPYC).", "r²SCAN+rVV10 potentials and edges of a bulk crystal in our DFT code, 2 runs (3 to 8 atoms): 5 s each on 16 vCPUs (AMD EPYC).", "HSE06 band edges of a bulk crystal in our DFT code, 2 runs (3 to 8 atoms): 8 to 9 s each on 16 vCPUs (AMD EPYC).", "r²SCAN+rVV10 relaxation of a slab in our DFT code, 3 runs (36 to 100 atoms): 22 to 282 s each on 16 vCPUs (Intel Xeon).", "r²SCAN+rVV10 single point of a slab in our DFT code, 3 runs (36 to 100 atoms): 14 to 229 s each on 16 vCPUs (AMD EPYC, Intel Xeon)."]}